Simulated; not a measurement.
{"formula": "Sr3ScSb3", "space_group": "P2_1/c", "property": "surface energy and band edges", "of": {"face": "(0 1 0)", "termination": "2 Sr, with Sr at 0.45 Å beneath it as cut"}, "method": {"name": "r²SCAN+rVV10 on a slab", "program": "dft"}, "notes": ["The cut parts a slightly buckled plane of atoms, and a face that ends in the whole plane can have very different values.", "The slab is bare and stoichiometric. A learned potential (PET-OMat) chose its cut and starting positions, from which r²SCAN+rVV10 relaxed it, with its middle held.", "The values leave out spin–orbit coupling.", "The remaining notes are on the crystal's structure and ground state.", "The gap in r²SCAN+rVV10 is typically 20 to 30% too narrow, by our tests."], "caution": "Some of these results are doubtful; see the notes after them.", "values": {"surface_energy_J_per_m2": null, "ionisation_energy_eV": null, "electron_affinity_eV": null}, "structure": {"cell": {"a": 9.324, "b": 8.369, "c": 13.035, "beta": 98.88}, "sites": [["Sr", "4e", 0.0928, 0.2373, 0.0841], ["Sr", "4e", 0.2223, 0.7399, 0.2254], ["Sr", "4e", 0.4007, 0.1854, 0.8865], ["Sc", "4e", 0.3169, 0.5806, 0.9644], ["Sb", "4e", 0.0969, 0.0771, 0.3362], ["Sb", "4e", 0.2457, 0.6014, 0.4945], ["Sb", "4e", 0.4372, 0.0803, 0.6469]], "relaxed_in": "r²SCAN+rVV10", "starting_structure": "a guess, made by putting other elements into another crystal's structure, and relaxing or resizing it with learned potentials", "slab": {"atoms": 84, "thickness_A": 25.1, "surface_cell": {"a": 9.32, "b": 13.04, "gamma": 98.9}}}, "ground_state": {"method": "r²SCAN+rVV10", "program": "dft", "energy_above_hull_meV_per_atom": 8, "magnetic_order": "none"}, "notes_on_the_results": {"notes": ["More than 3.5 Å below the face, neighbouring atoms move 0.5 Å against each other as the slab relaxes, so it may no longer be a piece of this crystal. So its figures are unreliable, and none is given as a value.", "The cut breaks 15.0 Sr–Sb (3.33 to 3.89 Å) and 1.7 Sc–Sb (2.79 Å) bonds per nm², besides 5.0 Sr–Sc (3.45 to 3.60 Å) contacts, for the two new faces together."], "on_the_method": {"known_error": "None applies, since it gives no value."}}, "run_times": {"this_property": ["The learned potential PET-OMat, first guess at the structure, which DFT may not use (28 atoms): 10 s on 4 vCPUs (Intel Xeon).", "The learned potential PET-OMat, screening and relaxations of candidate slabs, 4 runs: from 79 s (at most 128 atoms, 1 face) to 6.4 min (at most 128 atoms, 13 faces) on 16 vCPUs, summing to 12 min.", "r²SCAN+rVV10 relaxation in a fixed cell, 8 runs (4 k-points, cell with vacuum): from 26 s (28 atoms, 4 steps) to 2.1 min (56 atoms, 11 steps) on 16 vCPUs (AMD EPYC), summing to 9.2 min.", "r²SCAN+rVV10 single point, 13 runs: from 10 s (28 atoms, 18 k-points) to 73 s (84 atoms, 6 k-points, cell with vacuum) on 16 vCPUs, summing to 7.9 min.", "r²SCAN+rVV10 single point (28 atoms, 4 k-points, cell with vacuum): 41 s on 4 vCPUs (AMD EPYC).", "r²SCAN+rVV10 single point with band energies, 5 runs: from 15 s (28 atoms, 18 k-points, bands at 1 k-point) to 4.3 min (84 atoms, 6 k-points, bands at 14 k-points, cell with vacuum) on 16 vCPUs (AMD EPYC), summing to 13 min.", "r²SCAN+rVV10 single point with band energies (28 atoms, 8 k-points, bands at 1 k-point): 26 s on 4 vCPUs (AMD EPYC).", "HSE06 single point (28 atoms, 9 k-points): 34 s on 32 vCPUs (Intel Xeon).", "HSE06 single point, 3 runs (cell with vacuum): from 58 s (28 atoms, 4 k-points) to 98 s (56 atoms, 2 k-points) on 16 vCPUs (AMD EPYC), summing to 3.9 min.", "Together these used 13 vCPU-hours.", "These runs were for 4 cuts of its faces together."]}}